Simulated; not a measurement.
{"material": "Im-3m Ta(110) on F-43m ZnS(110)", "family": "metals on semiconductors and insulators", "design": {"substrate": "ZnS", "film": "Ta", "fit": 1}, "method": "One abrupt interface between two stoichiometric slabs in vacuum, at 0 K, with the film strained to the substrate. Indices are on the axes of each space group's standard setting. Each crystal was relaxed beforehand in r²SCAN+rVV10 in VASP. The learned potential PET-MAD ranked its faces and endings, and with D3 chose the arrangement, and but for magnetic metals and some other magnets set the film's thinning and inner displacements and each slab's far face, which DFT holds as they are. r²SCAN+rVV10 in our DFT code (PAW, 480 eV, dipole correction) relaxed up to 6 Å on each side of the interface, and the same atoms of each slab alone, for up to three pairs of endings. The values are those of the pair with the highest work of separation less the cost of its two cuts, which is the potential's less what the bare slabs gain in DFT. Band edges are those of the unstrained bulk crystals in HSE06, plus any spin–orbit shift from r²SCAN in VASP, lined up by the atoms' potentials in each slab's middle, and followed to the interface along any field there.", "check_against_measurements": {"summary": "The barriers were compared with published measurements on 249 pairs, whatever face was measured and with a pair's two barriers related by its measured gap, and were 0.45 eV off for electrons and 0.53 for holes (root mean square), with the largest misses on wide gaps. Their differences between two substrates under one metal beat predicting none, though for electrons only narrowly without the gaps of over 5 eV, but those between two metals on one substrate didn't: they were 0.44 eV off against 0.38, though 70% of those measured at 0.2 eV or more had the right sign. The works were compared with those of 62 pairs, mostly from liquid drops on ceramics or glass and then raised by 28% (the median by which the solid metals' calculated surface energies exceed their liquids' measured surface tensions), and were 0.76 J/m² too high on average, most of all on nitrides, SiC and diamond, and their differences were worse than predicting none (1.04 against 0.54 J/m²). The dipole is unchecked. Where two metals' barriers were calculated to differ by 0.65 eV or more, the measured difference was typically a third of that, so a ranking of metals is the calculation's, and may not hold in real contacts. The 25 electron barriers that were calculated at 0.6 eV or less, with 1.5 eV or more for holes, were 0.5 eV too low on average. About a fifth of the library was added after this comparison: most of its magnets, ordered alloys and semimetals, every crystal of over 24 atoms, and those with Pr, Nd or a noble gas. Eleven electron barriers with those metals, seven of them Cr's, were then 0.77 eV off, or 0.43 without Cr on BN, which was 2.2 eV too low. Three more were stopped unfinished.", "properties": {"electron barrier": {"bar": "missed, with an error in a change of substrate of 0.63 eV, against a bar of 0.40 and 1.31 for predicting no change", "least_change_taken_as_resolved": "0.65 eV"}, "hole barrier": {"bar": "missed, with an error in a change of substrate of 0.80 eV, against a bar of 0.40 and 1.71 for predicting no change", "least_change_taken_as_resolved": "0.8 eV"}}, "failed": {"a barrier's change between two metals on one substrate": "an error of 0.44 eV, against a bar of 0.40 and 0.38 for predicting no change", "work of separation": "an error in a change of 1.04 J/m², against a bar of 0.45 and 0.54 for predicting no change"}}, "known_limit": "Against measurements of liquid metals on crystals with a gap, this method's works of separation did worse than predicting no change. They are those of ideal, clean faces, and can be many times the measured ones, above all on diamond, SiC and nitrides. Our DFT code often warns that a k-mesh, which is shifted off Γ, lacks the crystal's symmetry. For 107 bulk crystals with that warning, the HSE06 gaps were within 0.1 eV of VASP's. Its effect on the slabs is untested.", "warnings": ["Nothing tests how far the two crystals would react in time, or whether this interface could be grown. Other faces, endings or oxygen contents can give very different values."], "caution": "Some of these results are doubtful; see the notes after them.", "substrate": {"formula": "ZnS", "space_group": "F-43m", "lattice_lengths_A": [5.37, 5.37, 5.37], "face": "(110)", "cells_in_the_ending": 1, "outer_planes_before_relaxing": "ZnS, ZnS at 1.9 Å", "on_the_relaxed_bare_face": "each element's outermost atom lies at a depth of 0.0 Å for S and 0.6 Å for Zn", "hse06_gap_eV": 3.4, "r2scan_rvv10_gap_without_spin_orbit_coupling_eV": 2.7, "spin_orbit_coupling_included": true, "bare_ionisation_energy_eV": 6.79, "bare_electron_affinity_eV": 3.39}, "film": {"formula": "Ta", "space_group": "Im-3m", "lattice_lengths_A": [3.294, 3.294, 3.294], "face": "(110)", "cells_in_the_ending": 1, "outer_planes_before_relaxing": "Ta, Ta at 2.3 Å", "note": "The lattice lengths are the unstrained crystal's, and the bare levels the strained film's.", "bare_work_function_eV": 4.97}, "fit": "8 cells of Ta(110) on 3 of ZnS(110), with [001] along [1-1-2], in 61.2 Å² and 100 atoms; the film is strained by −0.2% and −0.2% in the plane and +0.2% along its normal", "values": {"electron_barrier_eV": 0.7, "hole_barrier_eV": 2.7, "work_of_separation_J_per_m2": 2.58, "shortest_distance_across_A": 2.47, "interface_dipole_eV": 0.88}, "standard_errors": {}, "definitions": {"electron_barrier_eV": "The substrate's conduction edge less the Fermi level.", "hole_barrier_eV": "The Fermi level less the substrate's valence edge.", "work_of_separation_J_per_m2": "The energy to part the interface into two relaxed slabs, with the film still strained.", "shortest_distance_across_A": "The shortest distance between an atom of the substrate and one of the film.", "interface_dipole_eV": "How far joining raises the film's levels against the substrate's, from where a common vacuum level puts them."}, "search": ["the learned potential PET-MAD, with D3's dispersion, relaxed 32 placings, and has a work of separation of 2.67 J/m² for this one", "ZnS ends, before relaxing and in one cell of its face, in ZnS, ZnS at 1.9 Å"], "other_endings": [], "bonding": "shortest distance across 2.47 Å (Ta–S, the film's atom first); contacts within 1.17 times their covalent radii and 0.7 Å of both atoms' shortest: Ta–S 16.3 per nm² at 2.47–2.86 Å, Ta–Zn 16.3 per nm² at 2.64–3.18 Å", "structure": {"cell_A": [[3.798, 5.37, 0.0], [-7.595, 5.37, 0.0], [0.0, 0.0, 43.2]], "symbols": "Zn S Zn S Zn S Zn S Zn S Zn S Zn S Zn S Zn S Zn S Zn S Zn S Zn S Zn S Zn S Zn S Zn S Zn S Zn S Zn S Zn S Zn S Zn S Zn S Zn S Zn S Zn S Zn S Zn S Zn S Ta Ta Ta Ta Ta Ta Ta Ta Ta Ta Ta Ta Ta Ta Ta Ta Ta Ta Ta Ta Ta Ta Ta Ta Ta Ta Ta Ta Ta Ta Ta Ta Ta Ta Ta Ta Ta Ta Ta Ta", "substrate_atoms": 60, "positions_from_the_learned_potential_A": [[-1.9, 8.44, 7.84], [-3.8, 4.12, 7.27], [-3.8, 5.37, 9.21], [-1.9, 6.71, 9.32], [-1.9, 8.07, 11.22], [-3.8, 9.42, 11.17], [-3.8, 5.37, 13.09], [-1.9, 6.71, 13.09], [-1.9, 8.06, 14.99], [-3.8, 4.03, 14.99], [-3.8, 5.37, 16.89], [-1.9, 6.71, 16.89], [-1.9, 8.06, 18.79], [-3.8, 9.4, 18.79], [-3.84, 5.39, 20.64], [-1.93, 6.67, 20.7], [-1.97, 7.92, 22.63], [-3.79, 9.37, 22.52], [-4.15, 4.39, 24.58], [-2.12, 6.97, 24.82], [1.9, 3.07, 7.84], [-3.8, 9.49, 7.27], [-3.8, 10.74, 9.21], [-5.7, 6.71, 9.32], [1.9, 2.7, 11.22], [0.0, 4.05, 11.17], [-3.8, 10.74, 13.09], [-5.7, 6.71, 13.09], [1.9, 2.69, 14.99], [-3.8, 9.4, 14.99], [0.0, 0.0, 16.89], [-5.7, 6.71, 16.89], [-5.7, 8.06, 18.79], [0.0, 4.03, 18.79], [0.0, 0.02, 20.65], [-5.7, 6.73, 20.74], [1.89, 2.68, 22.64], [0.08, 4.13, 22.48], [-3.85, 10.13, 24.66], [-5.67, 7.35, 24.96], [-1.9, 3.07, 7.84], [-0.0, 4.12, 7.27], [0.0, 5.37, 9.21], [-1.9, 1.34, 9.32], [-1.9, 2.7, 11.22], [-3.8, 4.05, 11.17], [-0.0, 5.37, 13.09], [1.9, 6.71, 13.09], [-1.9, 2.69, 14.99], [-0.0, 4.03, 14.99], [-0.0, 5.37, 16.89], [1.9, 6.71, 16.89], [-1.9, 2.69, 18.79], [-3.8, 4.03, 18.79], [0.04, 5.45, 20.6], [-1.86, 1.39, 20.74], [-1.82, 2.81, 22.59], [-3.86, 3.9, 22.42], [0.44, 5.07, 24.53], [-1.61, 2.38, 24.9], [0.03, 3.34, 35.93], [0.98, 4.68, 33.72], [0.03, 3.34, 31.35], [0.96, 4.67, 28.99], [0.02, 3.3, 26.62], [-3.77, 6.02, 35.93], [-2.82, 7.36, 33.72], [-3.77, 6.02, 31.35], [-2.81, 7.36, 28.96], [-3.77, 6.09, 26.6], [-0.92, 6.02, 35.93], [0.03, 7.36, 33.72], [-0.92, 6.02, 31.35], [0.03, 7.37, 29.02], [-0.89, 5.98, 26.76], [1.93, 6.02, 35.93], [-0.92, 1.99, 33.72], [1.93, 6.02, 31.35], [-0.93, 2.01, 28.96], [1.92, 6.01, 26.64], [-4.72, 8.71, 35.93], [-3.77, 10.05, 33.72], [-4.72, 8.71, 31.35], [-3.77, 10.05, 29.05], [-4.73, 8.74, 26.79], [-1.87, 8.71, 35.93], [-4.72, 4.68, 33.72], [-1.87, 8.71, 31.35], [-4.71, 4.69, 28.98], [-1.88, 8.71, 26.65], [-2.82, 3.34, 35.93], [-1.87, 4.68, 33.72], [-2.82, 3.34, 31.35], [-1.87, 4.69, 29.03], [-2.85, 3.4, 26.8], [-6.62, 6.02, 35.93], [-5.67, 7.36, 33.72], [-6.62, 6.02, 31.35], [-5.67, 7.37, 29.01], [-6.61, 5.99, 26.79]], "relaxed_positions_A": [[-1.9, 8.44, 7.84], [-3.8, 4.12, 7.27], [-3.8, 5.37, 9.21], [-1.9, 6.71, 9.32], [-1.9, 8.07, 11.22], [-3.8, 9.42, 11.17], [-3.8, 5.37, 13.09], [-1.9, 6.71, 13.09], [-1.9, 8.06, 14.99], [-3.8, 4.03, 14.99], [-3.8, 5.37, 16.89], [-1.9, 6.71, 16.89], [-1.9, 8.06, 18.79], [-3.8, 9.4, 18.79], [-3.84, 5.38, 20.66], [-1.92, 6.67, 20.67], [-1.96, 7.9, 22.63], [-3.78, 9.36, 22.5], [-4.31, 4.47, 24.61], [-2.09, 6.98, 24.81], [1.9, 3.07, 7.84], [-3.8, 9.49, 7.27], [-3.8, 10.74, 9.21], [-5.7, 6.71, 9.32], [1.9, 2.7, 11.22], [0.0, 4.05, 11.17], [-3.8, 10.74, 13.09], [-5.7, 6.71, 13.09], [1.9, 2.69, 14.99], [-3.8, 9.4, 14.99], [0.0, 0.0, 16.89], [-5.7, 6.71, 16.89], [-5.7, 8.06, 18.79], [0.0, 4.03, 18.79], [-0.01, 0.02, 20.67], [-5.71, 6.72, 20.72], [1.9, 2.68, 22.63], [0.09, 4.14, 22.5], [-3.88, 10.13, 24.63], [-5.68, 7.35, 24.94], [-1.9, 3.07, 7.84], [-0.0, 4.12, 7.27], [0.0, 5.37, 9.21], [-1.9, 1.34, 9.32], [-1.9, 2.7, 11.22], [-3.8, 4.05, 11.17], [0.0, 5.37, 13.09], [1.9, 6.71, 13.09], [-1.9, 2.69, 14.99], [0.0, 4.03, 14.99], [0.0, 5.37, 16.89], [1.9, 6.71, 16.89], [-1.9, 2.69, 18.79], [-3.8, 4.03, 18.79], [0.05, 5.45, 20.62], [-1.86, 1.41, 20.75], [-1.84, 2.85, 22.62], [-3.87, 3.93, 22.46], [0.51, 5.04, 24.56], [-1.64, 2.34, 24.89], [0.02, 3.32, 35.9], [0.97, 4.67, 33.69], [0.02, 3.32, 31.32], [0.97, 4.65, 28.99], [0.01, 3.27, 26.63], [-3.77, 6.01, 35.9], [-2.82, 7.35, 33.69], [-3.77, 6.01, 31.32], [-2.83, 7.36, 29.0], [-3.74, 6.09, 26.62], [-0.92, 6.01, 35.9], [0.02, 7.35, 33.69], [-0.93, 6.01, 31.32], [0.02, 7.35, 29.02], [-0.9, 5.95, 26.73], [1.92, 6.01, 35.9], [-0.92, 1.98, 33.69], [1.92, 6.01, 31.32], [-0.92, 1.98, 29.0], [1.94, 5.99, 26.65], [-4.72, 8.69, 35.9], [-3.77, 10.04, 33.69], [-4.72, 8.69, 31.32], [-3.77, 10.04, 29.04], [-4.73, 8.75, 26.76], [-1.87, 8.69, 35.9], [-4.72, 4.67, 33.69], [-1.87, 8.69, 31.32], [-4.73, 4.68, 28.99], [-1.89, 8.71, 26.65], [-2.82, 3.32, 35.9], [-1.87, 4.67, 33.69], [-2.82, 3.32, 31.32], [-1.88, 4.67, 29.04], [-2.85, 3.41, 26.75], [-6.62, 6.01, 35.9], [-5.67, 7.35, 33.69], [-6.62, 6.01, 31.32], [-5.67, 7.35, 29.04], [-6.59, 5.94, 26.75]], "largest_force_eV_per_A": 0.036}, "notes_on_the_results": {"warnings": ["The crystals have begun to react or mix, and the values include that. These atoms have lost at least half of their shortest bonds to their own crystal, and are bonded to the other: 3 Zn of ZnS (from S to Ta) and 3 S of ZnS (from Zn to Ta)."]}, "run_times": ["structure search with the learned potential PET-MAD and D3 (100 atoms): 237 s on 16 vCPUs (AMD EPYC).", "r²SCAN+rVV10 potentials and edges of a bulk crystal in our DFT code (2 atoms): 4 s on 16 vCPUs (AMD EPYC).", "HSE06 band edges of a bulk crystal in our DFT code (2 atoms): 9 s on 16 vCPUs (Intel Xeon).", "r²SCAN+rVV10 relaxation of a slab in our DFT code, 3 runs (40 to 100 atoms): 22 to 289 s each on 16 vCPUs (AMD EPYC, Intel Xeon).", "r²SCAN+rVV10 single point of a slab in our DFT code, 3 runs (40 to 100 atoms): 40 to 479 s each on 16 vCPUs (AMD EPYC, Intel Xeon)."]}